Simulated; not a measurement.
{"material": "R-3m Ba₂NF(10-14) on Fm-3m SrO(100)", "family": "junctions of semiconductors and insulators", "design": {"substrate": "SrO", "film": "Ba2NF", "fit": 1}, "method": "One abrupt interface between two stoichiometric slabs in vacuum, at 0 K, with the film strained to the substrate. Indices are on the axes of each space group's standard setting. Each crystal was relaxed beforehand in r²SCAN+rVV10 in VASP. The learned potential PET-MAD ranked its faces and endings, and with D3 chose the arrangement, and but for magnetic metals and some other magnets set the film's thinning and inner displacements and each slab's far face, which DFT holds as they are. r²SCAN+rVV10 in our DFT code (PAW, 480 eV, dipole correction) relaxed up to 6 Å on each side of the interface, and the same atoms of each slab alone, for up to three pairs of endings. The values are those of the pair with the highest work of separation less the cost of its two cuts, which is the potential's less what the bare slabs gain in DFT. Band edges are those of the unstrained bulk crystals in HSE06, plus any spin–orbit shift from r²SCAN in VASP, lined up by the atoms' potentials in each slab's middle, and followed to the interface along any field there.", "check_against_measurements": {"summary": "The valence offsets were compared with published measurements on 103 pairs, whatever face was measured, and the conduction offsets on 40, many of them derived from measured gaps. They were 0.91 and 0.93 eV off (root mean square). Half of the valence offsets were within 0.38 eV, but 19 missed by over 1 eV, and the worst by 3.9 eV. Sorted afterwards, those with a face that is said to be made neutral by a partly filled plane, or with a warning of a field, did no better than predicting no change, and those with a gap of over 6 eV were about 1.2 eV off. The work and the dipole are unchecked. About a fifth of the library was added after this comparison: most of its magnets, ordered alloys and semimetals, every crystal of over 24 atoms, and those with Pr, Nd or a noble gas.", "properties": {"valence offset": {"bar": "missed, with a mean error in a change of 0.92 eV, against a bar of 0.35 and 1.76 for predicting no change", "least_change_taken_as_resolved": "0.95 eV"}, "conduction offset": {"bar": "missed, with a mean error in a change of 0.70 eV, against a bar of 0.35 and 1.42 for predicting no change", "least_change_taken_as_resolved": "0.95 eV"}}}, "known_limit": "Our DFT code often warns that a k-mesh, which is shifted off Γ, lacks the crystal's symmetry. For 107 bulk crystals with that warning, the HSE06 gaps were within 0.1 eV of VASP's. Its effect on the slabs is untested.", "warnings": ["Nothing tests how far the two crystals would react in time, or whether this interface could be grown. Other faces, endings or oxygen contents can give very different values."], "substrate": {"formula": "SrO", "space_group": "Fm-3m", "lattice_lengths_A": [5.149, 5.149, 5.149], "face": "(100)", "cells_in_the_ending": 1, "outer_planes_before_relaxing": "SrO, SrO at 2.6 Å", "on_the_relaxed_bare_face": "each element's outermost atom lies at a depth of 0.0 Å for Sr and 0.1 Å for O", "hse06_gap_eV": 4.77, "r2scan_rvv10_gap_without_spin_orbit_coupling_eV": 3.75, "spin_orbit_coupling_included": true, "bare_ionisation_energy_eV": 4.81, "bare_electron_affinity_eV": 0.04}, "film": {"formula": "Ba2NF", "space_group": "R-3m", "lattice_lengths_A": [3.977, 3.977, 19.709], "face": "(10-14)", "cells_in_the_ending": 1, "outer_planes_before_relaxing": "Ba₂NF, Ba₂NF at 2.9 Å", "on_the_relaxed_bare_face": "each element's outermost atom lies at a depth of 0.0 Å for Ba, 0.1 Å for F and 0.3 Å for N", "note": "The lattice lengths are the unstrained crystal's, and the bare levels the strained film's.", "hse06_gap_eV": 1.84, "r2scan_rvv10_gap_without_spin_orbit_coupling_eV": 1.1, "spin_orbit_coupling_included": true, "bare_ionisation_energy_eV": 3.0, "bare_electron_affinity_eV": 1.16}, "fit": "2 cells of Ba₂NF(10-14) on 5 of SrO(100), with [20-2-1] along [01-3], in 66.3 Å² and 134 atoms; the film is strained by +2.4% and +1.6% in the plane and −0.8% along its normal", "values": {"valence_offset_eV": 2.14, "conduction_offset_eV": -0.79, "work_of_separation_J_per_m2": 0.51, "shortest_distance_across_A": 2.81, "interface_dipole_eV": 0.33, "alignment": "straddling (type I), with the lower conduction edge in Ba₂NF and the higher valence edge in Ba₂NF"}, "standard_errors": {}, "definitions": {"valence_offset_eV": "The film's valence edge less the substrate's.", "conduction_offset_eV": "The film's conduction edge less the substrate's.", "work_of_separation_J_per_m2": "The energy to part the interface into two relaxed slabs, with the film still strained.", "shortest_distance_across_A": "The shortest distance between an atom of the substrate and one of the film.", "interface_dipole_eV": "How far joining raises the film's levels against the substrate's, from where a common vacuum level puts them."}, "search": ["the learned potential PET-MAD, with D3's dispersion, relaxed 32 placings, and has a work of separation of 0.54 J/m² for this one", "SrO ends, before relaxing and in one cell of its face, in SrO, SrO at 2.6 Å", "Ba₂NF ends, before relaxing and in one cell of its face, in Ba₂NF, Ba₂NF at 2.9 Å"], "other_endings": [], "bonding": "shortest distance across 2.81 Å (N–Sr, the film's atom first); contacts within 1.17 times their covalent radii and 0.7 Å of both atoms' shortest: N–Sr 1.5 per nm² at 2.81 Å, Ba–O 4.5 per nm² at 2.88–3.06 Å, Ba–Sr 7.5 per nm² at 3.38–3.61 Å", "structure": {"cell_A": [[3.641, 7.282, 0.0], [-7.282, 3.641, 0.0], [0.0, 0.0, 51.2]], "symbols": "Sr O Sr O Sr O Sr O Sr O Sr O Sr O Sr O Sr O Sr O Sr O Sr O Sr O Sr O Sr O Sr O Sr O Sr O Sr O Sr O Sr O Sr O Sr O Sr O Sr O Sr O Sr O Sr O Sr O Sr O Sr O Sr O Sr O Sr O Sr O Ba N F Ba Ba N F Ba Ba N F Ba Ba N F Ba Ba N F Ba Ba N F Ba Ba N F Ba Ba N F Ba Ba N F Ba Ba N F Ba Ba N F Ba Ba N F Ba Ba N F Ba Ba N F Ba Ba N F Ba Ba N F Ba", "substrate_atoms": 70, "positions_from_the_learned_potential_A": [[-3.64, 3.64, 6.57], [-1.82, 5.46, 6.64], [-1.82, 5.46, 9.12], [-3.64, 3.64, 9.12], [-3.64, 3.64, 11.7], [-1.82, 5.46, 11.7], [-1.82, 5.46, 14.28], [-3.64, 3.64, 14.28], [-3.64, 3.64, 16.85], [-1.82, 5.46, 16.85], [-1.83, 5.42, 19.45], [-3.64, 3.67, 19.42], [-3.73, 3.69, 22.19], [-1.76, 5.45, 22.11], [-3.64, 7.28, 6.57], [-1.82, 9.1, 6.64], [-1.82, 9.1, 9.12], [-3.64, 7.28, 9.12], [-3.64, 7.28, 11.7], [-1.82, 9.1, 11.7], [-1.82, 9.1, 14.28], [-3.64, 7.28, 14.28], [-3.64, 7.28, 16.85], [-1.82, 9.1, 16.85], [-1.78, 9.13, 19.41], [-3.6, 7.28, 19.45], [-3.54, 7.37, 21.92], [-1.83, 9.15, 21.92], [3.64, 7.28, 6.57], [-5.46, 5.46, 6.64], [-5.46, 5.46, 9.12], [-0.0, 0.0, 9.12], [0.0, 0.0, 11.7], [-5.46, 5.46, 11.7], [-5.46, 5.46, 14.28], [0.0, 0.0, 14.28], [0.0, 0.0, 16.85], [-5.46, 5.46, 16.85], [-5.44, 5.47, 19.44], [0.0, 0.02, 19.43], [-0.05, 0.03, 21.86], [-5.43, 5.54, 21.99], [-0.0, 3.64, 6.57], [1.82, 5.46, 6.64], [1.82, 5.46, 9.12], [-0.0, 3.64, 9.12], [-0.0, 3.64, 11.7], [1.82, 5.46, 11.7], [1.82, 5.46, 14.28], [-0.0, 3.64, 14.28], [-0.0, 3.64, 16.85], [1.82, 5.46, 16.85], [1.81, 5.43, 19.41], [-0.01, 3.62, 19.46], [-0.02, 3.53, 22.06], [1.88, 5.44, 21.88], [-0.0, 7.28, 6.57], [-1.82, 1.82, 6.64], [-1.82, 1.82, 9.12], [-0.0, 7.28, 9.12], [-0.0, 7.28, 11.7], [-1.82, 1.82, 11.7], [-1.82, 1.82, 14.28], [-0.0, 7.28, 14.28], [-0.0, 7.28, 16.85], [-1.82, 1.82, 16.85], [-1.85, 1.85, 19.43], [-0.01, 7.26, 19.45], [0.02, 7.22, 21.92], [-1.9, 1.75, 21.94], [-3.63, 4.61, 44.63], [-4.72, 7.01, 44.32], [-6.48, 3.46, 44.49], [1.72, 6.05, 44.45], [-4.56, 7.2, 41.79], [1.76, 6.19, 41.8], [-0.1, 2.52, 41.86], [-6.52, 3.3, 41.69], [-1.91, 8.04, 39.0], [-6.49, 3.34, 38.93], [-4.67, 6.98, 38.93], [-0.14, 2.3, 38.86], [-6.47, 3.46, 36.19], [-0.13, 2.4, 36.13], [1.69, 6.04, 36.13], [-4.7, 6.82, 36.06], [-3.76, 4.34, 33.39], [-4.69, 6.92, 33.33], [-6.51, 3.28, 33.33], [1.66, 5.88, 33.26], [-4.68, 7.04, 30.59], [1.66, 5.99, 30.53], [-0.16, 2.34, 30.53], [-2.91, 10.4, 30.46], [-1.9, 7.85, 27.82], [-2.87, 10.43, 27.64], [-4.73, 6.77, 27.64], [-0.26, 2.18, 27.66], [-2.78, 10.28, 25.09], [-3.98, 3.93, 24.98], [-2.61, 7.63, 25.0], [-5.06, 6.37, 24.79], [0.02, 2.79, 44.63], [-1.08, 5.19, 44.32], [-2.84, 1.64, 44.49], [-1.92, 7.87, 44.45], [-0.92, 5.38, 41.79], [-1.88, 8.01, 41.8], [-3.74, 4.34, 41.86], [-2.88, 1.48, 41.69], [1.73, 6.22, 39.0], [-2.84, 1.52, 38.93], [-1.03, 5.16, 38.93], [-3.78, 4.12, 38.86], [-2.83, 1.64, 36.19], [-3.77, 4.22, 36.13], [-1.95, 7.86, 36.13], [-1.06, 5.0, 36.06], [-0.12, 2.52, 33.39], [-1.05, 5.1, 33.33], [-2.87, 1.46, 33.33], [-1.98, 7.7, 33.26], [-1.04, 5.22, 30.59], [-1.98, 7.81, 30.53], [-3.8, 4.16, 30.53], [0.73, 8.58, 30.46], [1.7, 6.07, 27.75], [0.8, 8.65, 27.8], [-1.15, 5.07, 27.7], [-3.86, 3.91, 27.64], [-2.58, 1.59, 24.84], [-0.3, 2.67, 25.06], [1.14, 6.19, 25.07], [-1.35, 5.07, 24.92]], "relaxed_positions_A": [[-3.64, 3.64, 6.57], [-1.82, 5.46, 6.64], [-1.82, 5.46, 9.12], [-3.64, 3.64, 9.12], [-3.64, 3.64, 11.7], [-1.82, 5.46, 11.7], [-1.82, 5.46, 14.28], [-3.64, 3.64, 14.28], [-3.64, 3.64, 16.85], [-1.82, 5.46, 16.85], [-1.83, 5.43, 19.45], [-3.65, 3.67, 19.41], [-3.72, 3.69, 22.19], [-1.76, 5.46, 22.08], [-3.64, 7.28, 6.57], [-1.82, 9.1, 6.64], [-1.82, 9.1, 9.12], [-3.64, 7.28, 9.12], [-3.64, 7.28, 11.7], [-1.82, 9.1, 11.7], [-1.82, 9.1, 14.28], [-3.64, 7.28, 14.28], [-3.64, 7.28, 16.85], [-1.82, 9.1, 16.85], [-1.79, 9.13, 19.42], [-3.6, 7.28, 19.45], [-3.54, 7.37, 21.93], [-1.84, 9.15, 21.91], [3.64, 7.28, 6.57], [-5.46, 5.46, 6.64], [-5.46, 5.46, 9.12], [-0.0, 0.0, 9.12], [0.0, 0.0, 11.7], [-5.46, 5.46, 11.7], [-5.46, 5.46, 14.28], [0.0, 0.0, 14.28], [0.0, 0.0, 16.85], [-5.46, 5.46, 16.85], [-5.44, 5.47, 19.44], [-0.0, 0.02, 19.43], [-0.05, 0.02, 21.85], [-5.44, 5.53, 21.98], [-0.0, 3.64, 6.57], [1.82, 5.46, 6.64], [1.82, 5.46, 9.12], [-0.0, 3.64, 9.12], [0.0, 3.64, 11.7], [1.82, 5.46, 11.7], [1.82, 5.46, 14.28], [0.0, 3.64, 14.28], [0.0, 3.64, 16.85], [1.82, 5.46, 16.85], [1.81, 5.43, 19.4], [-0.01, 3.62, 19.45], [-0.01, 3.55, 22.04], [1.88, 5.44, 21.86], [-0.0, 7.28, 6.57], [-1.82, 1.82, 6.64], [-1.82, 1.82, 9.12], [-0.0, 7.28, 9.12], [0.0, 7.28, 11.7], [-1.82, 1.82, 11.7], [-1.82, 1.82, 14.28], [0.0, 7.28, 14.28], [0.0, 7.28, 16.85], [-1.82, 1.82, 16.85], [-1.85, 1.85, 19.42], [-0.01, 7.26, 19.45], [0.03, 7.23, 21.92], [-1.89, 1.76, 21.92], [-3.67, 4.55, 44.57], [-4.77, 6.95, 44.26], [-6.52, 3.4, 44.43], [1.67, 5.98, 44.39], [-4.6, 7.14, 41.74], [1.71, 6.12, 41.75], [-0.14, 2.45, 41.8], [-6.56, 3.23, 41.64], [-1.95, 7.97, 38.94], [-6.53, 3.27, 38.87], [-4.71, 6.91, 38.87], [-0.18, 2.23, 38.8], [-6.52, 3.39, 36.14], [-0.17, 2.34, 36.07], [1.65, 5.97, 36.07], [-4.74, 6.75, 36.0], [-3.8, 4.28, 33.34], [-4.74, 6.86, 33.27], [-6.56, 3.22, 33.27], [1.61, 5.82, 33.2], [-4.73, 6.98, 30.54], [1.62, 5.92, 30.47], [-0.2, 2.28, 30.47], [-2.95, 10.34, 30.4], [-1.92, 7.82, 27.77], [-2.89, 10.4, 27.62], [-4.74, 6.75, 27.6], [-0.24, 2.18, 27.67], [-2.76, 10.26, 25.06], [-3.98, 3.95, 24.98], [-2.65, 7.61, 24.97], [-5.08, 6.38, 24.78], [-0.03, 2.73, 44.57], [-1.13, 5.13, 44.26], [-2.88, 1.58, 44.43], [-1.97, 7.8, 44.39], [-0.96, 5.32, 41.74], [-1.93, 7.94, 41.75], [-3.78, 4.27, 41.8], [-2.92, 1.41, 41.64], [1.69, 6.15, 38.94], [-2.89, 1.45, 38.87], [-1.07, 5.09, 38.87], [-3.82, 4.05, 38.8], [-2.88, 1.57, 36.14], [-3.81, 4.16, 36.07], [-1.99, 7.79, 36.07], [-1.1, 4.93, 36.0], [-0.16, 2.46, 33.34], [-1.1, 5.04, 33.27], [-2.92, 1.4, 33.27], [-2.03, 7.64, 33.2], [-1.08, 5.16, 30.54], [-2.02, 7.74, 30.47], [-3.84, 4.1, 30.47], [0.69, 8.52, 30.4], [1.68, 6.03, 27.7], [0.79, 8.64, 27.74], [-1.17, 5.06, 27.68], [-3.86, 3.92, 27.64], [-2.58, 1.58, 24.89], [-0.32, 2.73, 25.08], [1.14, 6.18, 25.04], [-1.34, 5.1, 24.91]], "largest_force_eV_per_A": 0.011}, "run_times": ["structure search with the learned potential PET-MAD and D3 (134 atoms): 209 s on 16 vCPUs (AMD EPYC).", "r²SCAN+rVV10 potentials and edges of a bulk crystal in our DFT code, 2 runs (2 to 4 atoms): 5 to 6 s each on 16 vCPUs (AMD EPYC, Intel Xeon).", "HSE06 band edges of a bulk crystal in our DFT code, 2 runs (2 to 4 atoms): 5 to 6 s each on 16 vCPUs (AMD EPYC, Intel Xeon).", "r²SCAN+rVV10 relaxation of a slab in our DFT code, 3 runs (64 to 134 atoms): 30 to 411 s each on 16 vCPUs (AMD EPYC, Intel Xeon).", "r²SCAN+rVV10 single point of a slab in our DFT code, 3 runs (64 to 134 atoms): 36 to 512 s each on 16 vCPUs (AMD EPYC, Intel Xeon)."]}